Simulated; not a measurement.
{"formula": "Ca3SeO6", "space_group": "P2_1/c", "property": "Bader charges", "method": {"name": "r²SCAN, with Bader's analysis of the density", "program": "our DFT code", "known_error": "In our tests on over 100 crystals, our DFT code's and VASP's mean charges of an element differed by 0.01 e in the median, and by about 0.3 e at most, in perchlorates, where our DFT code's match a calculation with all the electrons."}, "notes": ["A Bader charge is not an oxidation state: in a salt it's usually smaller, and in an alloy it also counts how the atoms share the space.", "Our own script averages the atoms' charges, and gives any maximum of the density on a bond between two like atoms of a non-metal or metalloid to those atoms.", "The remaining notes are on the crystal's structure and ground state.", "The gap in r²SCAN is typically 20 to 30% too narrow, by our tests."], "structure": {"cell": {"a": 5.455, "b": 5.657, "c": 9.547, "beta": 125.02}, "sites": [["Ca", "2a", 0, 0, 0], ["Ca", "4e", 0.2328, 0.0532, 0.7474], ["Se", "2d", 0.5, 0, 0.5], ["O", "4e", 0.1885, 0.1764, 0.4562], ["O", "4e", 0.2712, 0.736, 0.4404], ["O", "4e", 0.3786, 0.0405, 0.2814]], "relaxed_in": "r²SCAN", "starting_structure": "a guess, made by putting other elements into another crystal's structure, and relaxing or resizing it with learned potentials"}, "values": {"mean_charges_e": {"Ca": 1.59, "Se": 2.93, "O": -1.29}, "mean_basin_volumes_Å3": {"Ca": 11.5, "Se": 6.2, "O": 13.3}}, "ground_state": {"method": "r²SCAN", "program": "our DFT code", "energy_above_hull_meV_per_atom": 9, "magnetic_order": "none"}, "run_times": {"this_property": ["Our DFT code, r²SCAN single point with Bader charges (20 atoms, 160 k-points): 12 s on 16 vCPUs (AMD EPYC)."]}}